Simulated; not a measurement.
{"formula": "Mg3Ir2Al7", "space_group": "C2/c", "property": "orbital make-up of the electronic states", "method": {"name": "r²SCAN, with Löwdin's projections of the states", "program": "our DFT code", "known_error": "In our tests on 61 crystals, our DFT code and VASP agreed within 0.05 eV on a centre and 1 point on a share nine times in ten, but another choice of orbitals often changes a share by 10 to 60% of itself, and typically moves a centre by 0.1 eV, or by 0.3 for an early metal's d and 0.7 for a metal's p."}, "notes": ["Our DFT code projects the states on free atoms' orbitals, made orthogonal by Löwdin's method, and our own script averages over energy, so counts and shares are approximate.", "A shell's centre is the mean energy of the middle 80% of its filled states, over all its element's atoms, and its marks are the means around their 10% and 90% points. Its count includes its share of the bonds, so a formally empty shell has one too.", "Energies are from the Fermi level, and states are counted down to −12 eV, or −17 for Al 3p. A shell may have gaps between its marks, so its centre is a mean and needn't be a level. Weight in a distant band can pull a mark far out, and the centre too.", "Densities of states are of both spins, and are converged to about 5%, except beside narrow peaks and in dips. Those at the Fermi level are averaged over about 0.1 eV, so beside a steep edge they take in its tail.", "The rest of the states lies in shells that aren't named, such as most elements' outer s, or in no orbital, as between the atoms. Most metals' empty p shells aren't projected on, so their neighbours' counts and shares take in part of that weight.", "These states are calculated without spin–orbit coupling, which would split Ir 5d."], "structure": {"cell": {"a": 9.285, "b": 9.53, "c": 9.73, "beta": 93.87}, "sites": [["Mg", "4e", 0, 0.1433, 0.25], ["Mg", "8f", 0.2005, 0.4429, 0.3075], ["Ir", "8f", 0.2461, 0.2774, 0.8481], ["Al", "4e", 0, 0.7631, 0.25], ["Al", "8f", 0.0725, 0.3766, 0.0152], ["Al", "8f", 0.12, 0.0727, 0.9712], ["Al", "8f", 0.2154, 0.3405, 0.5966]], "relaxed_in": "r²SCAN", "starting_structure": "a guess, made by putting other elements into a known structure and scaling its cell"}, "values": {"filled_shells": {"Ir 5d": {"electrons_per_atom": 8.4, "centre_eV": -3.58, "lower_mark_eV": -5.4, "upper_mark_eV": -1.8}, "Al 3p": {"electrons_per_atom": 2.4, "centre_eV": -3.64, "lower_mark_eV": -7.5, "upper_mark_eV": -0.9}}, "states_at_the_fermi_level_per_eV_per_atom": 0.32, "mean_states_per_eV_per_atom_in_ranges_from_the_fermi_level": {"−1.5 to 0 eV": 0.31, "−0.3 to 0 eV": 0.33, "0 to 0.3 eV": 0.33, "0 to 1.5 eV": 0.3}, "shares_at_the_fermi_level_percent": {"Al 3p": 57, "Ir 5d": 18, "the rest": 24}, "states_at_the_fermi_level_per_eV_per_atom_of_its_element": {"Ir 5d": 0.36, "Al 3p": 0.32}}, "ground_state": {"method": "r²SCAN", "program": "our DFT code", "energy_above_hull_meV_per_atom": 54, "magnetic_order": "none"}, "notes_on_the_results": {"notes": ["Within 1.5 eV of the Fermi level the density of states, per eV and atom and averaged over about 0.1 eV, is highest (0.53) at the lower end of that range. Within 1.5 eV of the Fermi level it is lowest (0.19) at −0.90 eV."]}, "run_times": {"this_property": ["Our DFT code, r²SCAN single point with density of states (24 atoms, 144 k-points, 700-point k-mesh for the density of states): 64 s on 16 vCPUs (AMD EPYC)."]}}